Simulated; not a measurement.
{"title": "Diffusion of Cl through Ti₂AlN, as an interstitial", "series": ["Cl in conducting nitrides, between the sites", "Light impurities in Ti₂AlN, between the sites"], "method": "Plane-wave PAW DFT in VASP 6.6.1, in a neutral periodic cell of the ideal crystal, of fixed size, with no spin–orbit coupling. The supercells have no spin, though PBEsol tested the guest's main structures for a moment. The learned potentials PET-OMat-S 1.0 and PET-MAD-S 1.6 proposed structures and shaped the optimiser's steps, and give none of the values. r²SCAN relaxed them with quicker settings: a coarse 2×2×2 k-mesh, a smearing of 0.2 eV, a cutoff of 400 eV, and softer PAW datasets, some with fewer semicore shells. Those also gave the guest's force constants, by central differences with the host held still. Its final energies are single points at 500 eV, with the recommended or harder datasets, on a 5×5×4 mesh in the coarse mesh's density (Harris's energy), extrapolated from a smearing of 0.1 eV to none. For those each structure was given any symmetry that it had within 0.1 Å, and stretched to those datasets' lattice, which was relaxed at 800 eV. r²SCAN+rVV10, PBEsol and RPBE gave single points at those structures on the coarse mesh, stretched to each one's own lattice (for r²SCAN+rVV10 only to first order, by the pressure), and take r²SCAN's correction for the mesh and its force constants. Each relaxed its own gases and elements.", "search": "Between them the potentials found 44 forms and tried 107 paths. r²SCAN's runs on those that could matter numbered 54 for single points, 2 for relaxations and 8 for searches for saddles. Each new saddle that converged was followed down to its ends. Twenty random cases were searched again, harder and from another seed but with the same potentials. They gave no path that was over 0.02 eV (1%) lower. The guest may push out a host atom that stays near, but the crystal has no other defect. In a real film, grain boundaries are often much faster than the lattice.", "definitions": "A migration barrier is the highest saddle of the lowest path found on which the guest can travel without end in those directions, over its lowest form. Directions are on the conventional cell's three axes. The diffusivity is a lone interstitial's, from harmonic transition-state theory for each hop found, summed over the crystal's network of them. It counts only the guest's own vibrations, and leaves out the host's, tunnelling, recrossing, expansion, melting and changes of phase. The theory fails where a barrier is under a few kT, and an error of 0.1 eV is 0.75 decades at 400 °C. The activation energy and D₀ are those of the tangent to ln D against 1/kT. The permeability is the interstitials' steady flux times a film's thickness, with 1 bar of each named gas on one side and no guest on the other. It assumes a dilute solution, surfaces in equilibrium with the gases, and that no compound of the guest forms, so under a reactive gas it's only a coefficient, to be scaled down to the guest's real activity. A relaxation volume is the defect's swelling of the crystal at a fixed shape: the rise in the cell's pressure times its volume, over the bulk modulus for an even scaling of the perfect crystal. A free crystal's can differ much where the crystal is anisotropic or its atoms shift under pressure, and a small one even in sign. The strain energy is roughly what the even swelling would release, and hasn't been taken off.", "known_errors": "We found no sound measurement for this sort of guest and host, so these values are unchecked. In tests, a still finer mesh moved barriers by up to 0.04 eV (3%) in eight cases, harder datasets at 600 eV by up to 0.01 eV (1%) in six, and a self-consistent density by as much in five. The fine mesh's own correction can be 0.2 eV (about 10%), so the path that the coarse one chose may not be quite the lowest. The cell's size wasn't tested. Relaxation volumes come from the coarse mesh, and were up to 12% off for five interstitials, and probably about 20% for copper's vacancy, though one doubtful test gave 50%. A hop that seemed to lie well under the highest had only one single point, which can miss its top.", "host": {"name": "Ti₂AlN", "structure": "layered MAX phase", "space_group": "P6_3/mmc (194)", "r²SCAN lattice constants, Å": [2.98, 2.98, 13.623], "r²SCAN bulk modulus, under a uniform stretch with no relaxation, GPa": 186, "supercell": "128 sites, about 12 Å or more from their images", "formation energy, eV per atom": {"r²SCAN": -1.29, "r²SCAN+rVV10": -1.32, "PBEsol": -1.29, "RPBE": -1.06}, "r²SCAN mean Bader charges, e": {"Ti": 1.35, "Al": -0.84, "N": -1.85}}, "traps": "In r²SCAN, the Al vacancy binds this guest by 3.72 eV. In r²SCAN, the N vacancy binds this guest by 2.46 eV. In r²SCAN, the Ti vacancy binds this guest by 2.55 eV. That vacancy isn't a plain one: with the guest a host atom takes another element's site. With vacancies in equilibrium, r²SCAN has at most about 10^-4 of the guests as interstitials at 400 °C. So a measured diffusivity would be that much lower, unless the guest moves faster with vacancies, which wasn't calculated. Such traps lower the effective diffusivity, but not the steady permeation by interstitials.", "values": {"migration barrier within the (0 0 1) plane, eV": {"static": {"r²SCAN": 1.49, "r²SCAN+rVV10": 1.49, "PBEsol": 1.32, "RPBE": 1.34}, "with zero-point energies": {"r²SCAN": 1.47, "r²SCAN+rVV10": 1.47, "PBEsol": 1.3, "RPBE": 1.32}}, "migration barrier in all three dimensions, eV": {"static": {"r²SCAN": 5.17, "r²SCAN+rVV10": 5.22, "PBEsol": 5.1, "RPBE": 4.68}, "with zero-point energies": {"r²SCAN": 5.17, "r²SCAN+rVV10": 5.22, "PBEsol": 5.1, "RPBE": 4.67}}, "agreement": "r²SCAN, r²SCAN+rVV10, PBEsol and RPBE put the lowest static barrier from 1.32 to 1.49 eV, a spread of 11% of r²SCAN's value.", "diffusivity in the fastest direction": {"direction, in r²SCAN at 400 °C": "within the (0 0 1) plane", "log₁₀ D, with D in m²/s": {"100 °C": {"r²SCAN": -26.3, "r²SCAN+rVV10": -26.3, "PBEsol": -24.0, "RPBE": -24.2}, "400 °C": {"r²SCAN": -17.3, "r²SCAN+rVV10": -17.3, "PBEsol": -16.0, "RPBE": -16.2}, "800 °C": {"r²SCAN": -13.1, "r²SCAN+rVV10": -13.1, "PBEsol": -12.3, "RPBE": -12.4}}, "activation energy at 400 °C, eV": {"r²SCAN": 1.49, "r²SCAN+rVV10": 1.49, "PBEsol": 1.32, "RPBE": 1.34}, "log₁₀ D₀ at 400 °C, with D₀ in m²/s": {"r²SCAN": -6.1, "r²SCAN+rVV10": -6.1, "PBEsol": -6.1, "RPBE": -6.1}}, "diffusivity in the slowest direction": {"direction, in r²SCAN at 400 °C": "along [0 0 1]", "log₁₀ D, with D in m²/s": {"100 °C": {"r²SCAN": -75.4, "r²SCAN+rVV10": -76.2, "PBEsol": -73.6, "RPBE": -67.8}, "400 °C": {"r²SCAN": -44.4, "r²SCAN+rVV10": -44.8, "PBEsol": -42.9, "RPBE": -39.9}, "800 °C": {"r²SCAN": -30.0, "r²SCAN+rVV10": -30.3, "PBEsol": -28.7, "RPBE": -27.1}}, "activation energy at 400 °C, eV": {"r²SCAN": 5.16, "r²SCAN+rVV10": 5.21, "PBEsol": 5.09, "RPBE": 4.6}, "log₁₀ D₀ at 400 °C, with D₀ in m²/s": {"r²SCAN": -5.8, "r²SCAN+rVV10": -5.8, "PBEsol": -4.7, "RPBE": -5.5}}, "log₁₀ of the permeability in the fastest direction, in atoms m⁻¹ s⁻¹": {"under Cl₂": {"100 °C": {"r²SCAN": -29.4, "r²SCAN+rVV10": -27.1, "PBEsol": -25.2, "RPBE": -32.7}, "400 °C": {"r²SCAN": -8.6, "r²SCAN+rVV10": -7.3, "PBEsol": -6.2, "RPBE": -10.4}, "800 °C": {"r²SCAN": 1.2, "r²SCAN+rVV10": 2.0, "PBEsol": 2.7, "RPBE": 0.0}}, "under HCl and H₂": {"100 °C": {"r²SCAN": -42.7, "r²SCAN+rVV10": -40.3, "PBEsol": -38.0, "RPBE": -45.2}, "400 °C": {"r²SCAN": -16.1, "r²SCAN+rVV10": -14.8, "PBEsol": -13.5, "RPBE": -17.5}, "800 °C": {"r²SCAN": -3.7, "r²SCAN+rVV10": -2.9, "PBEsol": -2.0, "RPBE": -4.5}}}}, "the lowest form, in r²SCAN": {"form": "The guest lies 1.72 Å from the nearest site, which is one of Al.", "guest's nearest atoms' distances, Å": {"Ti": [2.27, 2.27], "Al": [2.31, 2.31, 2.31]}, "guest's Bader charge, e": -1.35, "guest's Bader volume, Å³": 18.7, "quanta of the guest's vibrations, meV": [32, 32, 50], "relaxation volume, Å³": 13.4, "strain energy of the fixed cell, eV": 0.06, "atoms around the guest (x y z from it, Å)": "Ti 0.00 0.00 2.27; Ti 0.00 0.00 -2.27; Al 0.00 2.31 0.00; Al -2.00 -1.15 0.00; Al 2.00 -1.15 0.00; Al -2.99 1.72 0.00; Al 0.00 -3.45 0.00; Al 2.99 1.72 0.00"}, "the highest saddle for travel within the (0 0 1) plane, in r²SCAN": {"on a hop in which": "the guest moves 2.98 Å and an atom of Al moves 1.02 Å", "form": "The guest lies 1.79 Å from the nearest site, which is one of Al.", "guest's nearest atoms' distances, Å": {"Al": [2.28, 2.34, 2.34], "Ti": [2.34, 2.34, 2.39], "N": [2.8]}, "guest's Bader charge, e": -1.46, "guest's Bader volume, Å³": 18.1, "quanta of the guest's vibrations, meV": [30, 31, 36], "relaxation volume, Å³": 14.2, "strain energy of the fixed cell, eV": 0.07, "atoms around the guest (x y z from it, Å)": "Al 1.87 1.08 -0.73; Ti 1.47 -0.91 1.58; Ti -0.05 1.72 1.58; Al -0.20 -2.21 -0.73; Al -2.02 0.93 -0.73; Ti -1.57 -0.91 1.55; N -0.05 -0.03 2.80; Ti 1.44 -0.91 -2.92; Ti -0.07 1.70 -2.92; Ti -1.58 -0.91 -2.93"}, "the highest saddle for travel in all three dimensions, in r²SCAN": {"on a hop in which": "the guest moves 2.29 Å", "form": "The guest lies 1.62 Å from the nearest site, which is one of N. Site with no atom of its own within 0.7 Å: N (1.6 Å from the guest). An atom of N (3.8 Å from the guest) lies off the sites, or shares one.", "guest's nearest atoms' distances, Å": {"Ti": [2.12, 2.12, 2.12], "Al": [2.65, 2.65, 2.65]}, "guest's Bader charge, e": -1.38, "guest's Bader volume, Å³": 17.8, "quanta of the guest's vibrations across the path, meV": [58, 58], "relaxation volume, Å³": 20.0, "strain energy of the fixed cell, eV": 0.14, "atoms around the guest (x y z from it, Å)": "Ti -1.80 1.04 0.39; Ti 0.00 -2.08 0.39; Ti 1.80 1.04 0.39; Al -1.66 -0.96 -1.84; Al 0.00 1.91 -1.84; Al 1.66 -0.96 -1.84; Ti -1.51 -0.87 2.80; Ti 0.00 1.74 2.80; Ti 1.51 -0.87 2.80; N -1.52 -2.62 1.63; N 1.51 2.63 1.63; N -3.03 -0.01 1.63; N -1.51 2.63 1.63; N 3.03 -0.01 1.63; N 1.52 -2.62 1.63"}, "path": {"about": "These hops can be repeated without end, with any steps between forms that differ by under 0.35 Å, which are taken to have no barrier and aren't listed. Energies here are r²SCAN's with the quicker settings, which can be 0.1 eV or more off, over form A, which is the lowest. A form with no energy wasn't fully relaxed in DFT, and its shape may be a learned potential's.", "forms": {"A": {"energy, eV": 0.0, "form": "The guest lies 1.72 Å from the nearest site, which is one of Al.", "guest's nearest atoms' distances, Å": {"Ti": [2.27, 2.27], "Al": [2.31, 2.31, 2.31]}}}, "hops": [{"from": "A", "to": "A", "in which": "the guest moves 2.98 Å and an atom of Al moves 1.02 Å", "top, eV": 1.46}]}, "notes_on_the_results": {"doubts": ["At a limiting saddle it's mostly the host's atoms that move, so its prefactor assumes a quantum of 20 meV for them."]}, "run_times": ["a perfect crystal, relaxed in r²SCAN in VASP, 4 runs (1 to 8 atoms): 50 to 645 s each on 32 vCPUs (AMD EPYC).", "a perfect crystal, relaxed in PBEsol in VASP, 3 runs (1 to 8 atoms): 27 to 368 s each on 32 vCPUs (AMD EPYC, Intel Xeon).", "a perfect crystal, relaxed in RPBE in VASP, 3 runs (1 to 8 atoms): 27 to 439 s each on 32 vCPUs (AMD EPYC).", "a perfect crystal, relaxed in r²SCAN+rVV10 in VASP, 3 runs (1 to 8 atoms): 52 to 522 s each on 32 vCPUs (AMD EPYC).", "a reference gas, relaxed in r²SCAN in VASP, with its vibrations, 4 runs (2 atoms): 197 to 351 s each on 16 vCPUs (AMD EPYC).", "a reference gas, relaxed in PBEsol in VASP, with its vibrations, 4 runs (2 atoms): 118 to 195 s each on 16 vCPUs (AMD EPYC).", "a reference gas, relaxed in RPBE in VASP, with its vibrations, 4 runs (2 atoms): 90 to 185 s each on 16 vCPUs (AMD EPYC).", "a reference gas, relaxed in r²SCAN+rVV10 in VASP, with its vibrations, 4 runs (2 atoms): 550 to 1,448 s each on 16 vCPUs (AMD EPYC).", "single points in r²SCAN and r²SCAN+rVV10 in VASP, with Bader charges by critic2, and r²SCAN's levels on the fine mesh, 6 runs (128 to 129 atoms): 1,913 to 9,500 s each on 32 vCPUs (AMD EPYC, Intel Xeon).", "a PBEsol single point in VASP, on the coarse mesh, 6 runs (128 to 129 atoms): 390 to 1,212 s each on 16 vCPUs (AMD EPYC, Intel Xeon).", "a RPBE single point in VASP, on the coarse mesh, 6 runs (128 to 129 atoms): 785 to 1,730 s each on 16 vCPUs (AMD EPYC, Intel Xeon).", "a search for forms and paths with the learned potential PET-OMat-S 1.0, which only proposes structures (129 atoms): 1,104 s on 8 vCPUs (AMD EPYC).", "a search for forms and paths with the learned potential PET-MAD-S 1.6, which only proposes structures (129 atoms): 1,111 s on 8 vCPUs (AMD EPYC).", "the choice of the next runs, with any further paths from the learned potential PET-OMat-S 1.0, 12 runs: 2 to 464 s each on 4 vCPUs (AMD EPYC, Intel Xeon).", "a r²SCAN single point in VASP, to screen a proposed structure, 54 runs (129 atoms): 413 to 1,608 s each on 16 vCPUs (AMD EPYC, Intel Xeon).", "a r²SCAN relaxation in VASP, with the guest's force constants, 2 runs (129 atoms): 5,162 to 7,437 s each on 32 vCPUs (AMD EPYC, Intel Xeon).", "a r²SCAN search for a saddle in VASP, with the guest's force constants and a descent to its ends, 7 runs (129 atoms): 3,055 to 20,589 s each on 32 vCPUs (AMD EPYC).", "a r²SCAN search for a saddle in VASP, from an elastic band, with the guest's force constants and a descent to its ends (129 atoms): 7,520 s on 32 vCPUs (AMD EPYC).", "PBEsol single points in VASP, with and without spin, 2 runs (129 atoms): 1,612 to 2,062 s each on 16 vCPUs (AMD EPYC)."]}